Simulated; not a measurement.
{"material": "Fm-3m Au(111) on Pmn2₁ Cu₂ZnSiS₄(110)", "family": "metals on semiconductors and insulators", "design": {"substrate": "Cu2ZnSiS4", "film": "Au", "fit": 1}, "method": "One abrupt interface between two stoichiometric slabs in vacuum, at 0 K, with the film strained to the substrate. Indices are on the axes of each space group's standard setting. Each crystal was relaxed beforehand in r²SCAN+rVV10 in VASP. The learned potential PET-MAD ranked its faces and endings, and with D3 chose the arrangement, and but for magnetic metals and some other magnets set the film's thinning and inner displacements and each slab's far face, which DFT holds as they are. r²SCAN+rVV10 in our DFT code (PAW, 480 eV, dipole correction) relaxed up to 6 Å on each side of the interface, and the same atoms of each slab alone, for up to three pairs of endings. The values are those of the pair with the highest work of separation less the cost of its two cuts, which is the potential's less what the bare slabs gain in DFT. Band edges are those of the unstrained bulk crystals in HSE06, plus any spin–orbit shift from r²SCAN in VASP, lined up by the atoms' potentials in each slab's middle, and followed to the interface along any field there.", "check_against_measurements": {"summary": "The barriers were compared with published measurements on 249 pairs, whatever face was measured and with a pair's two barriers related by its measured gap, and were 0.45 eV off for electrons and 0.53 for holes (root mean square), with the largest misses on wide gaps. Their differences between two substrates under one metal beat predicting none, though for electrons only narrowly without the gaps of over 5 eV, but those between two metals on one substrate didn't: they were 0.44 eV off against 0.38, though 70% of those measured at 0.2 eV or more had the right sign. The works were compared with those of 62 pairs, mostly from liquid drops on ceramics or glass and then raised by 28% (the median by which the solid metals' calculated surface energies exceed their liquids' measured surface tensions), and were 0.76 J/m² too high on average, most of all on nitrides, SiC and diamond, and their differences were worse than predicting none (1.04 against 0.54 J/m²). The dipole is unchecked. Where two metals' barriers were calculated to differ by 0.65 eV or more, the measured difference was typically a third of that, so a ranking of metals is the calculation's, and may not hold in real contacts. The 25 electron barriers that were calculated at 0.6 eV or less, with 1.5 eV or more for holes, were 0.5 eV too low on average. About a fifth of the library was added after this comparison: most of its magnets, ordered alloys and semimetals, every crystal of over 24 atoms, and those with Pr, Nd or a noble gas. Eleven electron barriers with those metals, seven of them Cr's, were then 0.77 eV off, or 0.43 without Cr on BN, which was 2.2 eV too low. Three more were stopped unfinished.", "properties": {"electron barrier": {"bar": "missed, with an error in a change of substrate of 0.63 eV, against a bar of 0.40 and 1.31 for predicting no change", "least_change_taken_as_resolved": "0.65 eV"}, "hole barrier": {"bar": "missed, with an error in a change of substrate of 0.80 eV, against a bar of 0.40 and 1.71 for predicting no change", "least_change_taken_as_resolved": "0.8 eV"}}, "failed": {"a barrier's change between two metals on one substrate": "an error of 0.44 eV, against a bar of 0.40 and 0.38 for predicting no change", "work of separation": "an error in a change of 1.04 J/m², against a bar of 0.45 and 0.54 for predicting no change"}}, "warnings": ["Nothing tests how far the two crystals would react in time, or whether this interface could be grown. Other faces, endings or oxygen contents can give very different values."], "caution": "Some of these results are doubtful; see the notes after them.", "substrate": {"formula": "Cu2ZnSiS4", "space_group": "Pmn2_1", "lattice_lengths_A": [7.283, 6.384, 6.099], "face": "(110)", "cells_in_the_ending": 1, "outer_planes_before_relaxing": "ZnS, CuS at 0.4 Å, CuS at 1.1 Å, SiS at 1.6 Å", "on_the_relaxed_bare_face": "each element's outermost atom lies at a depth of 0.0 Å for S, 0.7 Å for Zn, 0.9 Å for Cu and 1.6 Å for Si", "hse06_gap_eV": 2.7, "r2scan_rvv10_gap_without_spin_orbit_coupling_eV": 1.81, "spin_orbit_coupling_included": true, "bare_ionisation_energy_eV": 5.7, "bare_electron_affinity_eV": 3.0}, "film": {"formula": "Au", "space_group": "Fm-3m", "lattice_lengths_A": [4.112, 4.112, 4.112], "face": "(111)", "cells_in_the_ending": 1, "outer_planes_before_relaxing": "Au, Au at 2.4 Å", "note": "The lattice lengths are the unstrained crystal's, and the bare levels the strained film's.", "bare_work_function_eV": 5.25}, "fit": "8 cells of Au(111) on 1 of Cu₂ZnSiS₄(110), with [10-1] along [001], in 59.1 Å² and 104 atoms; the film is strained by +4.9% and −3.8% in the plane and −0.7% along its normal", "values": {"electron_barrier_eV": 1.79, "hole_barrier_eV": 0.91, "work_of_separation_J_per_m2": 0.72, "shortest_distance_across_A": 2.52, "interface_dipole_eV": 0.46}, "standard_errors": {}, "definitions": {"electron_barrier_eV": "The substrate's conduction edge less the Fermi level.", "hole_barrier_eV": "The Fermi level less the substrate's valence edge.", "work_of_separation_J_per_m2": "The energy to part the interface into two relaxed slabs, with the film still strained.", "shortest_distance_across_A": "The shortest distance between an atom of the substrate and one of the film.", "interface_dipole_eV": "How far joining raises the film's levels against the substrate's, from where a common vacuum level puts them."}, "search": ["the learned potential PET-MAD, with D3's dispersion, relaxed 32 placings, and has a work of separation of 0.67 J/m² for this one", "Cu₂ZnSiS₄ ends, before relaxing and in one cell of its face, in ZnS, CuS at 0.4 Å, CuS at 1.1 Å, SiS at 1.6 Å"], "other_endings": [], "bonding": "shortest distance across 2.52 Å (Au–S, the film's atom first); contacts within 1.17 times their covalent radii and 0.7 Å of both atoms' shortest: Au–S 1.7 per nm² at 2.52 Å, Au–Zn 3.4 per nm² at 2.59–2.68 Å, Au–Cu 5.1 per nm² at 2.62–2.85 Å", "structure": {"cell_A": [[6.099, 0.0, 0.0], [0.0, 9.685, 0.0], [0.0, 0.0, 43.2]], "symbols": "Zn S Cu S Cu S Si S S Si S Cu S Cu S Zn Zn S Cu S Cu S Si S S Si S Cu S Cu S Zn Zn S Cu S Cu S Si S S Si S Cu S Cu S Zn Zn S Cu S Cu S Si S S Si S Cu S Cu S Zn Au Au Au Au Au Au Au Au Au Au Au Au Au Au Au Au Au Au Au Au Au Au Au Au Au Au Au Au Au Au Au Au Au Au Au Au Au Au Au Au", "substrate_atoms": 64, "positions_from_the_learned_potential_A": [[5.89, 3.18, 7.38], [3.77, 2.81, 6.7], [2.88, 4.63, 7.63], [0.77, 5.22, 7.21], [5.8, 9.26, 8.46], [3.73, 9.22, 7.78], [3.11, 1.48, 8.24], [0.94, 1.41, 8.2], [4.02, 5.85, 9.09], [0.07, 5.77, 9.14], [0.85, 7.72, 9.54], [3.13, 7.93, 9.53], [3.8, 2.17, 10.2], [6.08, 2.22, 10.13], [0.74, 4.35, 10.62], [3.09, 4.37, 10.63], [0.04, 8.44, 11.62], [3.82, 8.41, 11.63], [3.03, 0.83, 11.92], [0.77, 0.94, 11.96], [6.08, 5.02, 12.66], [3.82, 5.07, 12.77], [3.09, 7.06, 13.12], [0.95, 7.02, 13.17], [4.0, 1.6, 13.83], [0.05, 1.55, 13.88], [0.77, 3.54, 14.23], [3.03, 3.6, 14.34], [3.82, 7.67, 15.05], [6.08, 7.78, 15.09], [0.75, 0.23, 15.4], [3.09, 0.19, 15.43], [0.04, 4.21, 16.37], [3.8, 4.18, 16.41], [3.03, 6.31, 16.72], [0.77, 6.42, 16.76], [6.08, 0.81, 17.46], [3.82, 0.86, 17.57], [3.09, 2.85, 17.92], [0.95, 2.81, 17.97], [4.0, 7.07, 18.63], [0.05, 7.03, 18.68], [0.77, 9.02, 19.04], [3.03, 9.07, 19.14], [3.82, 3.45, 19.85], [6.08, 3.61, 19.86], [0.77, 5.71, 20.2], [3.11, 5.65, 20.22], [0.08, 0.01, 21.2], [3.83, 9.67, 21.19], [3.06, 2.11, 21.56], [0.78, 2.24, 21.51], [0.02, 6.25, 22.29], [3.83, 6.27, 22.36], [3.14, 8.27, 22.66], [0.99, 8.27, 22.8], [4.04, 2.94, 23.46], [0.1, 2.96, 23.42], [0.68, 4.89, 23.99], [2.9, 4.84, 23.95], [3.93, 8.81, 24.55], [0.11, 9.03, 24.76], [0.9, 1.53, 24.81], [3.29, 1.34, 24.92], [5.62, 2.04, 36.5], [5.62, 0.36, 34.1], [1.04, 1.11, 31.74], [5.61, 1.87, 29.42], [5.58, 0.13, 27.18], [4.1, 4.46, 36.5], [4.09, 2.78, 34.1], [5.61, 3.53, 31.74], [4.09, 4.3, 29.35], [4.06, 2.63, 27.04], [2.57, 2.04, 36.5], [2.57, 0.36, 34.1], [4.09, 1.11, 31.74], [2.55, 1.87, 29.43], [2.56, 0.13, 27.19], [1.05, 4.46, 36.5], [1.04, 2.78, 34.1], [2.57, 3.53, 31.74], [1.05, 4.27, 29.3], [1.01, 2.67, 27.04], [5.62, 6.89, 36.5], [5.62, 5.2, 34.1], [1.04, 5.95, 31.74], [5.62, 6.66, 29.33], [5.59, 5.04, 26.87], [4.1, 9.31, 36.5], [4.09, 7.62, 34.1], [5.61, 8.37, 31.74], [4.09, 9.07, 29.46], [4.08, 7.38, 26.97], [2.57, 6.89, 36.5], [2.57, 5.2, 34.1], [4.09, 5.95, 31.74], [2.55, 6.66, 29.32], [2.6, 5.05, 26.75], [1.05, 9.31, 36.5], [1.04, 7.62, 34.1], [2.57, 8.37, 31.74], [1.04, 9.07, 29.44], [1.02, 7.44, 26.86]], "relaxed_positions_A": [[5.89, 3.18, 7.38], [3.77, 2.81, 6.7], [2.88, 4.63, 7.63], [0.77, 5.22, 7.21], [5.8, 9.26, 8.46], [3.73, 9.22, 7.78], [3.11, 1.48, 8.24], [0.94, 1.41, 8.2], [4.02, 5.85, 9.09], [0.07, 5.77, 9.14], [0.85, 7.72, 9.54], [3.13, 7.93, 9.53], [3.8, 2.17, 10.2], [6.08, 2.22, 10.13], [0.74, 4.35, 10.62], [3.09, 4.37, 10.63], [0.04, 8.44, 11.62], [3.82, 8.41, 11.63], [3.03, 0.83, 11.92], [0.77, 0.94, 11.96], [6.08, 5.02, 12.66], [3.82, 5.07, 12.77], [3.09, 7.06, 13.12], [0.95, 7.02, 13.17], [4.0, 1.6, 13.83], [0.05, 1.55, 13.88], [0.77, 3.54, 14.23], [3.03, 3.6, 14.34], [3.82, 7.67, 15.05], [6.08, 7.78, 15.09], [0.75, 0.23, 15.4], [3.09, 0.19, 15.43], [0.04, 4.21, 16.37], [3.8, 4.18, 16.41], [3.03, 6.31, 16.72], [0.77, 6.42, 16.76], [6.08, 0.81, 17.46], [3.82, 0.86, 17.57], [3.09, 2.85, 17.92], [0.95, 2.81, 17.97], [4.0, 7.07, 18.63], [0.05, 7.03, 18.68], [0.77, 9.02, 19.04], [3.03, 9.07, 19.14], [3.83, 3.46, 19.85], [6.08, 3.61, 19.86], [0.76, 5.72, 20.21], [3.09, 5.65, 20.22], [0.07, 0.01, 21.2], [3.82, 9.68, 21.18], [3.05, 2.13, 21.57], [0.78, 2.24, 21.5], [0.01, 6.28, 22.3], [3.83, 6.27, 22.36], [3.15, 8.28, 22.65], [1.0, 8.29, 22.81], [4.03, 2.93, 23.47], [0.1, 2.96, 23.41], [0.69, 4.89, 23.96], [2.91, 4.83, 23.95], [3.96, 8.83, 24.52], [0.14, 9.03, 24.8], [0.9, 1.55, 24.81], [3.28, 1.33, 24.95], [5.61, 2.07, 36.51], [5.61, 0.38, 34.1], [1.03, 1.13, 31.74], [5.61, 1.88, 29.43], [5.58, 0.12, 27.21], [4.09, 4.49, 36.51], [4.08, 2.8, 34.1], [5.61, 3.55, 31.74], [4.08, 4.31, 29.36], [4.05, 2.59, 27.08], [2.56, 2.07, 36.51], [2.56, 0.38, 34.1], [4.08, 1.13, 31.74], [2.54, 1.88, 29.44], [2.53, 0.11, 27.22], [1.04, 4.49, 36.51], [1.03, 2.8, 34.1], [2.56, 3.55, 31.74], [1.04, 4.3, 29.33], [1.01, 2.68, 27.07], [5.61, 6.91, 36.51], [5.61, 5.23, 34.1], [1.03, 5.97, 31.74], [5.61, 6.67, 29.35], [5.57, 5.03, 26.9], [4.09, 9.33, 36.51], [4.08, 7.65, 34.1], [5.61, 8.39, 31.74], [4.07, 9.07, 29.47], [4.08, 7.37, 26.95], [2.56, 6.91, 36.51], [2.56, 5.23, 34.1], [4.08, 5.97, 31.74], [2.54, 6.67, 29.32], [2.6, 5.04, 26.78], [1.04, 9.33, 36.51], [1.03, 7.65, 34.1], [2.56, 8.39, 31.74], [1.03, 9.07, 29.45], [1.02, 7.43, 26.87]], "largest_force_eV_per_A": 0.024}, "notes_on_the_results": {"known_limit": "Against measurements of liquid metals on crystals with a gap, this method's works of separation did worse than predicting no change. They are those of ideal, clean faces, and can be many times the measured ones, above all on diamond, SiC and nitrides. "}, "run_times": ["structure search with the learned potential PET-MAD and D3 (104 atoms): 126 s on 16 vCPUs (AMD EPYC).", "r²SCAN+rVV10 potentials and edges of a bulk crystal in our DFT code (16 atoms): 27 s on 16 vCPUs (AMD EPYC).", "HSE06 band edges of a bulk crystal in our DFT code (16 atoms): 15 s on 16 vCPUs (AMD EPYC).", "r²SCAN+rVV10 relaxation of a slab in our DFT code, 3 runs (40 to 104 atoms): 52 to 173 s each on 16 vCPUs (AMD EPYC, Intel Xeon).", "r²SCAN+rVV10 single point of a slab in our DFT code, 3 runs (40 to 104 atoms): 113 to 206 s each on 16 vCPUs (AMD EPYC, Intel Xeon)."]}